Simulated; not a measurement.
{"subject": "Diffusion of Br along the coincidence interface of Rh(111) with Al-terminated α-Al2O3(0001)", "series": ["Solutes and the host's own atoms diffusing along the coincidence interface of Rh(111) with Al-terminated α-Al2O3(0001), in which the moving element changes", "Diffusion of Br along interfaces of Rh (fcc), in which the liner or cap changes"], "method": "Plane-wave PAW r²SCAN, at a cutoff of 540 eV, with no spin–orbit coupling, zero-point energy, tunnelling or entropy. The periodic cell has 164 sites and one defect, 9.3 Å from its images. Its size is fixed, as are the atoms at its second interface, 15.2 Å away through the Rh and 9.7 Å on the other side. The perfect crystal's cell has 108 sites, and meshes that are about as dense. A learned potential proposed the defect's forms and the hops between them, some of several atoms at once, from 4.5 Å into the Rh, where heights are negative, to 1.0 Å beyond the interface. The guest wasn't tried on the sites of the Al2O3 or inside that, where it may lie lower. An optimiser of ours then relaxed on r²SCAN's forces the forms that might be lowest, and the forms and saddles of the lowest routes, aiming at 0.03 eV/Å, on 6 k-points and with a Gaussian smearing of 0.25 eV. Those runs had no spin. It passed by those of the host's hops that the potential, corrected by the case's DFT results, put about 0.3 eV or more under their route's top. Hops in which atoms pass from site to site in a ring round the cell were left out. Each relaxed hop was traced from end to end, in steps that move no atom by more than about 1 Å, so a short one may have no points but its ends and its top. No frequencies were calculated. Each energy is a single point on 33 k-points, with a search for lower electronic states, extrapolated from a smearing of 0.15 eV. There the program solves a few k-points and interpolates to the rest, and the search's trials take a coarser mesh. The other methods are such single points on r²SCAN's deciding structures, on 33 k-points, scaled to their own volume of Rh: PBEsol (510 eV, lengths × 0.9943) and RPBE (510 eV, lengths × 1.0142). Lengths, charges and moments are r²SCAN's. A route is a chain of hops that carries Br on without end, at least partly along the named direction, and its migration barrier is its highest point over that defect's lowest form. A guest and its vacancy or extra atom travel together, within about half the cell's width, so routes on which they part are left out. Each activation energy counts from the lowest state in its own cell, so where the interface binds the mover it can have a higher one than the crystal and still carry more. An activation energy adds the cost of forming that defect from the lowest state of Br in the same cell, with the host's atoms taken from or given to the perfect crystal.", "known_errors": "In random cases without a gap, a second search, twice as hard and on another potential, changed the easiest direction's value by 0.03 eV on average (2% of the mean value), and by over 0.1 eV in 4 of 32, and the other direction's by 0.02 eV on average (1% of the mean value), and by over 0.1 eV in 3 of 32. In tests, mostly of metals' grain boundaries, a new search in a cell of about twice the area changed the easiest direction's value by 0.15 eV on average (8% of the mean value), and by over 0.1 eV in 7 of 12, and the other direction's by 0.13 eV on average (6% of the mean value), and by over 0.1 eV in 3 of 11. One ordered boundary or interface at 0 K isn't a real one, which is more disordered and has many routes.", "lab_check": "This sort missed its lab check, of activation energies along wires' interfaces. Differences between liners or caps were off by 0.39 eV, or 128% of their measured size. Real liners and caps are often amorphous, and ours are crystals.", "clean_interface": {"method": "r²SCAN", "surface_cells_of_wire_and_partner": [3, 1], "angle_between_their_shortest_lattice_vectors_deg": 30.0, "wire_strain_percent": 0, "partner_principal_strains_percent": [-2.2, -2.2], "wire_thickness_A": 15.2, "partner_thickness_A": 9.7, "wire_atoms_in_a_full_layer": 12, "wire_atoms_added_at_the_interface": 0, "wires_outer_layers": [{"atoms": 12, "spacing_from_the_partners_first_layer_A": 1.94}], "pairs_across_the_interface": {"Rh-Al": {"shortest_A": 2.54, "within_3.16_A": {"pairs_per_nm2": 16.0, "mean_A": 2.54}}, "Rh-O": {"shortest_A": 2.33, "within_2.5_A": {"pairs_per_nm2": 16.0, "mean_A": 2.33}}}, "work_of_separation_J_m2": 1.43, "work_of_parting_one_layer_within_the_wire_J_m2": 4.7, "found_by": "learned potentials' searches over translations and the number of the wire's atoms, with the lowest forms relaxed in r²SCAN. The orientation and termination were chosen, and the interface was kept sharp.", "works_between_the_materials": "They're of this form in a slab with the oxide's far face bare, since a second interface raises them."}, "in_the_perfect_crystal": [{"defect": "Br on a site", "searched": {"PET-MAD": {"starts": 5, "forms": 1}, "r²SCAN": {"forms": 1}}, "forms": [{"form": "A", "Br": {"neighbours_A": {"Rh": [2.59, 2.61, 2.62, 2.64, 2.72, 2.74, 2.77, 2.78, 2.86, 2.87, 2.89, 2.91]}, "next_atom_beyond_those_A": 3.6, "Voronoi_volume_A3": 14.6, "from_the_nearest_Rh_site_A": 0.21, "Bader_charge_e": -0.17}, "over_the_lowest_form_eV": {"r²SCAN": 0.0}}], "lowest_form_over_the_lowest_state_of_Br_here_eV": {"r²SCAN": 0.0, "PBEsol": 0.0, "RPBE": 0.0}}, {"defect": "Br in place of Rh, with one Rh vacancy", "searched": {"PET-MAD": {"starts": 20, "forms": 5, "paths": 10}, "r²SCAN": {"forms": 2, "paths": 2, "further_tops_looked_at": 1}}, "forms": [{"form": "A", "Br": {"neighbours_A": {"Rh": [2.46, 2.46, 2.46, 2.47]}, "next_atom_beyond_those_A": 2.85, "Voronoi_volume_A3": 17.0, "from_the_nearest_Rh_site_A": 0.76, "Bader_charge_e": -0.17}, "emptiest_Rh_site_before_it_was_emptied": {"neighbours_A": {"Rh": [2.69, 2.69, 2.69, 2.69, 2.69, 2.69, 2.69, 2.69, 2.69, 2.69, 2.69, 2.69]}, "next_atom_beyond_those_A": 3.8, "Voronoi_volume_A3": 13.7}, "nearest_atom_to_that_site_now_A": 1.93, "Br_to_that_A": 1.93, "over_the_lowest_form_eV": {"r²SCAN": 0.0}}, {"form": "B", "Br": {"neighbours_A": {"Rh": [2.57, 2.57, 2.6, 2.61, 2.75, 2.75, 2.76, 2.76, 2.93, 2.93, 2.94, 2.94]}, "next_atom_beyond_those_A": 3.53, "Voronoi_volume_A3": 14.7, "from_the_nearest_Rh_site_A": 0.27, "Bader_charge_e": -0.17}, "emptiest_Rh_site_before_it_was_emptied": {"neighbours_A": {"Rh": [2.69, 2.69, 2.69, 2.69, 2.69, 2.69, 2.69, 2.69, 2.69, 2.69, 2.69, 2.69]}, "next_atom_beyond_those_A": 3.8, "Voronoi_volume_A3": 13.7}, "nearest_atom_to_that_site_now_A": 2.58, "Br_to_that_A": 4.43, "over_the_lowest_form_eV": {"r²SCAN": 1.02}}], "lowest_form_over_the_lowest_state_of_Br_here_eV": {"r²SCAN": 0.7, "PBEsol": 1.06, "RPBE": 0.72}, "main_hops": [{"hop": 1, "between_forms": ["A", "A"], "atoms_that_move_A": [["Br", 1.16]], "Br_at_the_top": {"neighbours_A": {"Rh": [2.42, 2.42, 2.42, 2.42]}, "next_atom_beyond_those_A": 3.04, "Voronoi_volume_A3": 17.6, "Bader_charge_e": -0.19}, "top_over_its_two_ends_eV": {"r²SCAN": [0.11, 0.11]}, "top_over_the_lowest_form_eV": {"r²SCAN": 0.11}}, {"hop": 2, "between_forms": ["A", "B"], "atoms_that_move_A": [["Rh", 2.56]], "Rh_at_the_top": {"neighbours_A": {"Rh": [2.43, 2.46, 2.48, 2.51, 2.78, 2.89, 2.97, 3.06], "Br": [2.99]}, "next_atom_beyond_those_A": 3.4, "Voronoi_volume_A3": 16.8, "Bader_charge_e": 0.08}, "top_over_its_two_ends_eV": {"r²SCAN": [2.19, 1.17]}, "top_over_the_lowest_form_eV": {"r²SCAN": 2.19}}], "lowest_route_in_any_direction": {"hops_in_a_repeat": 7, "repeat_A": 2.69, "highest_hop": 2, "migration_barrier_eV": {"r²SCAN": 2.19, "PBEsol": 2.26, "RPBE": 2.0}}}, {"defect": "Br as an interstitial, or on a site beside an interstitial Rh atom", "not_calculated": "The learned potential put this defect's forms, and any routes that it found, over 1 eV above another's."}], "at_the_interface": [{"defect": "Br on a site", "searched": {"PET-MAD": {"starts": 20, "forms": 4}, "r²SCAN": {"forms": 1}}, "forms": [{"form": "A", "Br": {"height_A": -1.17, "neighbours_A": {"Rh": [2.5, 2.5, 2.52, 2.54, 2.7, 2.72, 2.76, 3.07, 3.08], "O": [2.69], "Al": [2.84]}, "next_atom_beyond_those_A": 3.43, "Voronoi_volume_A3": 14.5, "from_the_nearest_Rh_site_A": 0.31, "Bader_charge_e": -0.2, "moment_muB": 0.0}, "over_the_lowest_form_eV": {"r²SCAN": 0.0}}]}, {"defect": "Br in place of Rh, with one Rh vacancy", "searched": {"PET-MAD": {"starts": 82, "forms": 59, "paths": 171}, "r²SCAN": {"forms": 10, "paths": 8, "further_tops_looked_at": 3}}, "forms": [{"form": "A", "Br": {"height_A": -1.03, "neighbours_A": {"Rh": [2.43, 2.48, 2.5, 2.72], "O": [2.6]}, "next_atom_beyond_those_A": 3.02, "Voronoi_volume_A3": 16.9, "from_the_nearest_Rh_site_A": 0.62, "Bader_charge_e": -0.14, "moment_muB": 0.0}, "emptiest_Rh_site_before_it_was_emptied": {"height_A": -0.97, "neighbours_A": {"O": [2.33], "Al": [2.54], "Rh": [2.61, 2.61, 2.62, 2.62, 2.66, 2.67, 2.71, 2.84, 2.84]}, "next_atom_beyond_those_A": 3.47, "Voronoi_volume_A3": 13.5}, "nearest_atom_to_that_site_now_A": 2.01, "Br_to_that_A": 2.01, "host_atoms_well_off_their_sites": 1, "over_the_lowest_form_eV": {"r²SCAN": 0.0}}, {"form": "B", "Br": {"height_A": -1.02, "neighbours_A": {"Rh": [2.43, 2.48, 2.49, 2.72], "O": [2.58]}, "next_atom_beyond_those_A": 3.04, "Voronoi_volume_A3": 16.8, "from_the_nearest_Rh_site_A": 0.64, "Bader_charge_e": -0.12, "moment_muB": 0.0}, "emptiest_Rh_site_before_it_was_emptied": {"height_A": -0.97, "neighbours_A": {"O": [2.33], "Al": [2.54], "Rh": [2.61, 2.61, 2.62, 2.62, 2.66, 2.67, 2.71, 2.84, 2.84]}, "next_atom_beyond_those_A": 3.47, "Voronoi_volume_A3": 13.5}, "nearest_atom_to_that_site_now_A": 1.98, "Br_to_that_A": 1.98, "host_atoms_well_off_their_sites": 1, "over_the_lowest_form_eV": {"r²SCAN": 0.04}}, {"form": "C", "Br": {"height_A": -1.02, "neighbours_A": {"Rh": [2.39, 2.43, 2.45, 2.8], "O": [2.66], "Al": [3.01]}, "next_atom_beyond_those_A": 3.04, "Voronoi_volume_A3": 17.0, "from_the_nearest_Rh_site_A": 0.77, "Bader_charge_e": -0.2, "moment_muB": 0.0}, "emptiest_Rh_site_before_it_was_emptied": {"height_A": -0.97, "neighbours_A": {"O": [2.33], "Al": [2.54], "Rh": [2.61, 2.61, 2.62, 2.62, 2.66, 2.67, 2.71, 2.84, 2.84]}, "next_atom_beyond_those_A": 3.47, "Voronoi_volume_A3": 13.5}, "nearest_atom_to_that_site_now_A": 1.85, "Br_to_that_A": 1.85, "over_the_lowest_form_eV": {"r²SCAN": 0.49}}, {"form": "D", "Br": {"height_A": -0.99, "neighbours_A": {"Rh": [2.41, 2.46, 2.48], "O": [2.6]}, "next_atom_beyond_those_A": 2.87, "Voronoi_volume_A3": 17.2, "from_the_nearest_Rh_site_A": 0.78, "Bader_charge_e": -0.13, "moment_muB": 0.0}, "emptiest_Rh_site_before_it_was_emptied": {"height_A": -0.97, "neighbours_A": {"O": [2.33], "Al": [2.54], "Rh": [2.61, 2.61, 2.62, 2.62, 2.66, 2.67, 2.71, 2.84, 2.84]}, "next_atom_beyond_those_A": 3.47, "Voronoi_volume_A3": 13.5}, "nearest_atom_to_that_site_now_A": 2.07, "Br_to_that_A": 2.07, "host_atoms_well_off_their_sites": 1, "over_the_lowest_form_eV": {"r²SCAN": 0.6}}, {"form": "E", "Br": {"height_A": -1.11, "neighbours_A": {"Rh": [2.55, 2.63, 2.65, 2.67, 2.73, 2.73, 2.77, 2.8, 2.81], "O": [2.59]}, "next_atom_beyond_those_A": 3.46, "Voronoi_volume_A3": 15.0, "from_the_nearest_Rh_site_A": 0.23, "Bader_charge_e": -0.16, "moment_muB": 0.0}, "emptiest_Rh_site_before_it_was_emptied": {"height_A": -0.97, "neighbours_A": {"O": [2.33], "Al": [2.54], "Rh": [2.61, 2.61, 2.62, 2.62, 2.66, 2.67, 2.71, 2.84, 2.84]}, "next_atom_beyond_those_A": 3.47, "Voronoi_volume_A3": 13.5}, "nearest_atom_to_that_site_now_A": 2.34, "Br_to_that_A": 4.59, "host_atoms_well_off_their_sites": 1, "over_the_lowest_form_eV": {"r²SCAN": 0.94}}], "main_hops": [{"hop": 1, "between_forms": ["C", "B"], "atoms_that_move_A": [["Br", 1.21], ["Al", 1.13]], "Br_at_the_top": {"height_A": -1.06, "neighbours_A": {"Rh": [2.4, 2.44, 2.5, 2.74], "O": [2.65], "Al": [2.98]}, "next_atom_beyond_those_A": 3.04, "Voronoi_volume_A3": 16.9, "moment_muB": 0.0}, "top_over_its_two_ends_eV": {"r²SCAN": [0.16, 0.62]}, "top_over_the_lowest_form_eV": {"r²SCAN": 0.65}}, {"hop": 2, "between_forms": ["one that isn't listed", "one that isn't listed"], "atoms_that_move_A": [["Rh", 2.48]], "Rh_at_the_top": {"height_A": -0.99, "neighbours_A": {"Rh": [2.44, 2.47, 2.49, 2.77, 2.83], "Al": [2.62], "O": [2.71, 2.72]}, "next_atom_beyond_those_A": 3.21, "Voronoi_volume_A3": 16.3, "Bader_charge_e": 0.08, "moment_muB": 0.54}, "top_over_the_lowest_form_eV": {"r²SCAN": 2.04}}, {"hop": 3, "between_forms": ["E", "D"], "atoms_that_move_A": [["Rh", 2.5]], "Rh_at_the_top": {"height_A": -1.03, "neighbours_A": {"Rh": [2.43, 2.47, 2.47, 2.74, 2.82], "Al": [2.64], "O": [2.77, 2.81]}, "next_atom_beyond_those_A": 3.2, "Voronoi_volume_A3": 16.4, "Bader_charge_e": 0.04, "moment_muB": 0.41}, "top_over_its_two_ends_eV": {"r²SCAN": [1.17, 1.51]}, "top_over_the_lowest_form_eV": {"r²SCAN": 2.11}}], "lowest_route_along_[-101]": {"hops_in_a_repeat": 16, "repeat_A": {"[-101]": 4.03, "[1-21]": 2.33}, "highest_hop": 3, "migration_barrier_eV": {"r²SCAN": 2.11, "PBEsol": 2.28, "RPBE": 1.85}}, "lowest_route_along_[1-21]": {"hops_in_a_repeat": 16, "repeat_A": {"[-101]": 4.03, "[1-21]": 2.33}, "highest_hop": 3, "migration_barrier_eV": {"r²SCAN": 2.11, "PBEsol": 2.28, "RPBE": 1.85}}}, {"defect": "Br as an interstitial, or on a site beside an interstitial Rh atom", "not_calculated": "The learned potential put this defect's forms, and any routes that it found, over 1 eV above another's."}], "no_result": "These searches give no activation energy along the interface, since its energies there include the clean cell's own gain.", "run_times": ["search for forms and paths on the learned potential PET-MAD, 14 runs (107 to 164 atoms): 2 to 698 s each on 8 vCPUs (AMD EPYC, Intel Xeon).", "search for forms and paths on the learned potential PET-MAD, 2 runs (163 to 165 atoms): 1,366 to 6,024 s each on 16 vCPUs (Intel Xeon).", "force constants on the learned potential PET-MAD, from which DFT's optimiser starts, 7 runs (163 to 164 atoms): 61 to 196 s each on 8 vCPUs (AMD EPYC, Intel Xeon).", "r²SCAN relaxations of forms, paths and saddles in the DFT code, 10 runs (163 to 164 atoms): 15 to 109 s each on one H100.", "r²SCAN single point, with a search for lower electronic states, in the DFT code, 14 runs (107 to 164 atoms): 40 to 129 s each on one H100.", "PBEsol stresses of the perfect crystal, for its lattice, in the DFT code (1 atoms): 6 s on 16 vCPUs (AMD EPYC).", "PBEsol single point, with a search for lower electronic states, in the DFT code, 8 runs (107 to 164 atoms): 22 to 32 s each on one H100.", "RPBE stresses of the perfect crystal, for its lattice, in the DFT code (1 atoms): 5 s on 16 vCPUs (AMD EPYC).", "RPBE single point, with a search for lower electronic states, in the DFT code, 8 runs (107 to 164 atoms): 24 to 40 s each on one H100.", "r²SCAN single point, with a search for lower electronic states, in the DFT code, 2 runs (108 to 164 atoms): 37 to 96 s each on one H200.", "PBEsol single point, with a search for lower electronic states, in the DFT code (164 atoms): 34 s on one H200.", "RPBE single point, with a search for lower electronic states, in the DFT code (164 atoms): 40 s on one H200.", "r²SCAN relaxations of forms, paths and saddles in the DFT code, 5 runs (107 to 108 atoms): 414 to 1,499 s each on 8 vCPUs (AMD EPYC 9755)."]}